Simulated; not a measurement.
{"series": "Adsorption of SiMe3(NMe2) on F-ended (0001) faces of semiconductors", "what_changes": "the compound", "about": "These values are gathered from the members' own records, and the series may have further members that aren't given here. A pair of members is compared in the methods that have both. The methods disagree on it if two put it in opposite orders, each by more than any stated margin, and it's otherwise too close to tell if one is within that margin. Signs are counted likewise. A percentage is null where the mean size is within the margin. Agreement between methods doesn't show that they're right.", "quantities": [{"quantity": "adsorption energy, in eV", "methods_and_checks": ["Plane-wave PAW DFT, with one adsorbate in a periodic slab's cell. A learned potential proposed the poses, r²SCAN+rVV10 relaxed the best, and the other functionals took its lowest structure, which they relaxed again on metals and left as it was elsewhere, so another form may be lower in them. Each value is for the lowest structure found in which the adsorbate stays whole, counted from the clean slab and the free adsorbate, and is negative for binding. A member that reacted in every start, or in effect in its lowest structure, is missing. Reactions weren't searched for and no barrier was calculated, so a member with no remark on a lower product may be only metastable too. Members can also differ in their cell, as each one's coverage shows, and unlike surfaces in their slab's thickness and in how fully they're ended."], "members": [{"member": "AlN(0001), with three F for every four top Al atoms", "note": "1.0 per nm²; N bonded to the surface's Al at 2.08 Å, with 7 Al–F bonds of the slab opened; its class is unchecked against measurements", "r²SCAN+rVV10": -2.4, "rev-vdW-DF2": -1.88, "RPBE-D3": -2.06, "HSE06-D3": -2.51, "ωB97M-V": -2.29}, {"member": "GaN(0001), with three F for every four top Ga atoms", "note": "1.0 per nm²; N bonded to the surface's Ga at 2.10 Å, with 6 Ga–F bonds of the slab opened; its class is unchecked against measurements", "r²SCAN+rVV10": -2.07, "rev-vdW-DF2": -1.57, "RPBE-D3": -1.56, "HSE06-D3": -2.06, "ωB97M-V": -2.06}, {"member": "fluorinated wurtzite ZnO(0001), with 5.6 bridging F per nm²", "note": "0.9 per nm²; N bonded to the surface's Zn at 2.13 Å, with 4 Zn–F bonds of the slab opened; its class is unchecked against measurements", "r²SCAN+rVV10": -1.54, "rev-vdW-DF2": -1.21, "RPBE-D3": -1.53, "HSE06-D3": -1.5, "ωB97M-V": -1.47}], "agreement": {"margin": 0.05, "all methods": {"on_each_member's_sign": {"agree": 3, "disagree": 0}, "on_each_pair's_order": {"agree": 2, "disagree": 0, "too_close_to_tell": 1}}, "rev-vdW-DF2 against r²SCAN+rVV10": {"on_each_member's_sign": {"agree": 3, "disagree": 0}, "on_each_pair's_order": {"agree": 3, "disagree": 0}, "mean_difference": 0.45, "mean_absolute_difference_as_percent_of_the_mean_size": 22.5, "mean_absolute_difference_in_changes_between_members_as_percent_of_their_mean_size": 22.1}, "RPBE-D3 against r²SCAN+rVV10": {"on_each_member's_sign": {"agree": 3, "disagree": 0}, "on_each_pair's_order": {"agree": 2, "disagree": 0, "too_close_to_tell": 1}, "mean_difference": 0.287, "mean_absolute_difference_as_percent_of_the_mean_size": 14.3, "mean_absolute_difference_in_changes_between_members_as_percent_of_their_mean_size": 58.1}, "HSE06-D3 against r²SCAN+rVV10": {"on_each_member's_sign": {"agree": 3, "disagree": 0}, "on_each_pair's_order": {"agree": 3, "disagree": 0}, "mean_difference": -0.02, "mean_absolute_difference_as_percent_of_the_mean_size": 2.7, "mean_absolute_difference_in_changes_between_members_as_percent_of_their_mean_size": 17.4}, "ωB97M-V against r²SCAN+rVV10": {"on_each_member's_sign": {"agree": 3, "disagree": 0}, "on_each_pair's_order": {"agree": 3, "disagree": 0}, "mean_difference": 0.0633, "mean_absolute_difference_as_percent_of_the_mean_size": 3.2, "mean_absolute_difference_in_changes_between_members_as_percent_of_their_mean_size": 11.6}}}]}